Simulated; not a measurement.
{"formula": "Sc4Pd15Sn", "space_group": "P4/mmm", "property": "plasma frequency and Fermi velocity", "method": {"name": "r²SCAN", "program": "The DFT code and BoltzTraP2 26.3.1", "known_error": "In our tests on 28 metals, its plasma frequencies missed the measured ones by 13% in the median and were mostly too high, most of all in the magnets Fe and FeSn, at 1.7 and 2.6 times the measured."}, "notes": ["BoltzTraP2 interpolated the bands from 7854 irreducible k-points. The sums over the Fermi surface are at 300 K, without spin–orbit coupling. The plasma frequency is Drude's, unscreened. All electrons are taken to have one mean free path λ, which isn't calculated. Correlations that make electrons heavier are left out."], "structure": {"cell": {"a": 3.984, "c": 19.859}, "sites": [["Sc", "2g", 0, 0, 0.2012], ["Sc", "2g", 0, 0, 0.4005], ["Pd", "1c", 0.5, 0.5, 0], ["Pd", "2e", 0, 0.5, 0.5], ["Pd", "2h", 0.5, 0.5, 0.2002], ["Pd", "2h", 0.5, 0.5, 0.4], ["Pd", "4i", 0, 0.5, 0.1007], ["Pd", "4i", 0, 0.5, 0.3005], ["Sn", "1a", 0, 0, 0]], "relaxed_in": "r²SCAN", "starting_structure": "a guess, made by putting other elements into another crystal's structure, and relaxing or resizing it with learned potentials"}, "values": {"plasma_frequency_eV": 3.58, "rms_fermi_velocity_1e5_m_per_s": 3.82, "resistivity_times_mean_free_path_1e-16_ohm_m2": 17.5, "lowest_plasma_frequency_eV": 2.9, "highest_plasma_frequency_eV": 3.87, "resistivity_times_mean_free_path_along_best_axis_1e-16_ohm_m2": 15.7, "resistivity_times_mean_free_path_along_worst_axis_1e-16_ohm_m2": 22.8}, "ground_state": {"method": "r²SCAN", "program": "dft", "energy_above_hull_meV_per_atom": 0, "magnetic_order": "none"}, "notes_on_the_results": {"notes": ["The plasma frequency is 3.87 eV in the ab plane and 2.90 along c, with a root mean square of 3.58. On their own k-mesh, these sums have 0.53 states per eV and atom at the Fermi level.", "The resistivity times λ is 15.7 × 10⁻¹⁶ Ω m² in the ab plane and 22.8 along c, with a harmonic mean of 17.5."]}, "run_times": {"this_property": ["r²SCAN single point with band energies, 35 runs (20 atoms, 144 k-points): from 22 s (bands at 40 k-points) to 95 s (bands at 320 k-points) on 16 vCPUs, summing to 30 min.", "BoltzTraP2, band interpolation and Boltzmann transport, 6 runs (20 atoms, 15 bands): from 5 s (40 irreducible k-points) to 82 s (2,880 irreducible k-points) on 4 vCPUs (AMD EPYC), summing to 2.0 min.", "BoltzTraP2, band interpolation and Boltzmann transport (20 atoms, 15 bands, 7,854 irreducible k-points): 5.8 min on 32 vCPUs (AMD EPYC).", "Together these used 11 vCPU-hours."]}}